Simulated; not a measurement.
{"material": "Pm-3m Fe₄N(110) on F-43m CdTe(110)", "family": "metals on semiconductors and insulators", "design": {"substrate": "CdTe", "film": "Fe4N", "fit": 1}, "method": "One abrupt interface between two stoichiometric slabs in vacuum, at 0 K, with the film strained to the substrate. Indices are on the axes of each space group's standard setting. Each crystal was relaxed beforehand in r²SCAN+rVV10 in VASP. The learned potential PET-MAD ranked its faces and endings, and with D3 chose the arrangement, and but for magnetic metals and some other magnets set the film's thinning and inner displacements and each slab's far face, which DFT holds as they are. r²SCAN+rVV10 in our DFT code (PAW, 480 eV, dipole correction) relaxed up to 6 Å on each side of the interface, and the same atoms of each slab alone, for up to three pairs of endings. The values are those of the pair with the highest work of separation less the cost of its two cuts, which is the potential's less what the bare slabs gain in DFT. Band edges are those of the unstrained bulk crystals in HSE06, plus any spin–orbit shift from r²SCAN in VASP, lined up by the atoms' potentials in each slab's middle, and followed to the interface along any field there.", "check_against_measurements": {"summary": "The barriers were compared with published measurements on 249 pairs, whatever face was measured and with a pair's two barriers related by its measured gap, and were 0.45 eV off for electrons and 0.53 for holes (root mean square), with the largest misses on wide gaps. Their differences between two substrates under one metal beat predicting none, though for electrons only narrowly without the gaps of over 5 eV, but those between two metals on one substrate didn't: they were 0.44 eV off against 0.38, though 70% of those measured at 0.2 eV or more had the right sign. The works were compared with those of 62 pairs, mostly from liquid drops on ceramics or glass and then raised by 28% (the median by which the solid metals' calculated surface energies exceed their liquids' measured surface tensions), and were 0.76 J/m² too high on average, most of all on nitrides, SiC and diamond, and their differences were worse than predicting none (1.04 against 0.54 J/m²). The dipole is unchecked. Where two metals' barriers were calculated to differ by 0.65 eV or more, the measured difference was typically a third of that, so a ranking of metals is the calculation's, and may not hold in real contacts. The 25 electron barriers that were calculated at 0.6 eV or less, with 1.5 eV or more for holes, were 0.5 eV too low on average. About a fifth of the library was added after this comparison: most of its magnets, ordered alloys and semimetals, every crystal of over 24 atoms, and those with Pr, Nd or a noble gas. Eleven electron barriers with those metals, seven of them Cr's, were then 0.77 eV off, or 0.43 without Cr on BN, which was 2.2 eV too low. Three more were stopped unfinished.", "properties": {"electron barrier": {"bar": "missed, with an error in a change of substrate of 0.63 eV, against a bar of 0.40 and 1.31 for predicting no change", "least_change_taken_as_resolved": "0.65 eV"}, "hole barrier": {"bar": "missed, with an error in a change of substrate of 0.80 eV, against a bar of 0.40 and 1.71 for predicting no change", "least_change_taken_as_resolved": "0.8 eV"}}, "failed": {"a barrier's change between two metals on one substrate": "an error of 0.44 eV, against a bar of 0.40 and 0.38 for predicting no change", "work of separation": "an error in a change of 1.04 J/m², against a bar of 0.45 and 0.54 for predicting no change"}}, "known_limit": "Against measurements of liquid metals on crystals with a gap, this method's works of separation did worse than predicting no change. They are those of ideal, clean faces, and can be many times the measured ones, above all on diamond, SiC and nitrides. Our DFT code often warns that a k-mesh, which is shifted off Γ, lacks the crystal's symmetry. For 107 bulk crystals with that warning, the HSE06 gaps were within 0.1 eV of VASP's. Its effect on the slabs is untested.", "warnings": ["r²SCAN often makes a magnetic metal's moments too large, as it may Fe₄N's.", "Nothing tests how far the two crystals would react in time, or whether this interface could be grown. Other faces, endings or oxygen contents can give very different values."], "caution": "Some of these results are doubtful; see the notes after them.", "substrate": {"formula": "CdTe", "space_group": "F-43m", "lattice_lengths_A": [6.527, 6.527, 6.527], "face": "(110)", "cells_in_the_ending": 1, "outer_planes_before_relaxing": "CdTe, CdTe at 2.3 Å", "on_the_relaxed_bare_face": "each element's outermost atom lies at a depth of 0.0 Å for Te and 0.8 Å for Cd", "hse06_gap_eV": 1.29, "r2scan_rvv10_gap_without_spin_orbit_coupling_eV": 1.17, "spin_orbit_coupling_included": true, "bare_ionisation_energy_eV": 5.45, "bare_electron_affinity_eV": 4.16}, "film": {"formula": "Fe4N", "space_group": "Pm-3m", "lattice_lengths_A": [3.789, 3.789, 3.789], "face": "(110)", "cells_in_the_ending": 1, "outer_planes_before_relaxing": "Fe₂, Fe₂N at 1.3 Å, Fe₂ at 2.7 Å", "on_the_relaxed_bare_face": "each element's outermost atom lies at a depth of 0.0 Å for Fe and 1.2 Å for N", "note": "The lattice lengths are the unstrained crystal's, and the bare levels the strained film's.", "bare_work_function_eV": 3.99}, "fit": "3 cells of Fe₄N(110) on 2 of CdTe(110), with [1-11] along [001], in 60.2 Å² and 115 atoms; the film is strained by −0.6% and −0.6% in the plane and +0.6% along its normal", "values": {"electron_barrier_eV": 0.16, "hole_barrier_eV": 1.13, "work_of_separation_J_per_m2": 1.77, "shortest_distance_across_A": 2.58, "interface_dipole_eV": -0.33}, "standard_errors": {"electron_barrier_eV": 0.2, "hole_barrier_eV": 0.2, "interface_dipole_eV": 0.2}, "definitions": {"electron_barrier_eV": "The substrate's conduction edge less the Fermi level.", "hole_barrier_eV": "The Fermi level less the substrate's valence edge.", "work_of_separation_J_per_m2": "The energy to part the interface into two relaxed slabs, with the film still strained.", "shortest_distance_across_A": "The shortest distance between an atom of the substrate and one of the film.", "interface_dipole_eV": "How far joining raises the film's levels against the substrate's, from where a common vacuum level puts them.", "standard_errors": "Rough allowances for tied endings, a field in a slab, charge in r²SCAN's bands or a semimetal's gap on the k-mesh. They aren't statistical, and leave out the method's own error."}, "search": ["the learned potential PET-MAD, with D3's dispersion, relaxed 32 placings of 3 pairs of endings, and has a work of separation of 2.39 J/m² for this one", "CdTe ends, before relaxing and in one cell of its face, in CdTe, CdTe at 2.3 Å", "Fe₄N ends, before relaxing and in one cell of its face, in Fe₂, Fe₂N at 1.3 Å, Fe₂ at 2.7 Å", "the potential has no spin, and was given Cr in place of Fe", "in the search, magnetic Fe₄N kept its bulk's structure throughout"], "other_endings": ["in the same DFT with Fe₄N ending in Fe, Fe₂N at 1.3 Å, Fe₂ at 2.7 Å (the cut goes through a plane of Fe₂, and leaves it partly filled, with Fe), which ranks 0.60 J/m² behind: electron barrier 0.19 eV, hole barrier 1.11 eV, dipole −0.63 eV and work of separation 1.48 J/m², with a bare work function of 3.71 eV for Fe₄N and Fe–Cd nearest across (its joined cell's furthest atom, of Cd, moved 1.92 Å; less sure, for charge in r²SCAN's own bands, a rearranged joined cell and the start of a reaction or of mixing)", "in the same DFT with Fe₄N ending in Fe₂N, Fe₂ at 1.3 Å, Fe₂N at 2.7 Å, which ranks 0.76 J/m² behind: electron barrier 0.39 eV, hole barrier 0.90 eV, dipole −0.56 eV and work of separation 0.98 J/m², with a bare work function of 3.98 eV for Fe₄N and Fe–Cd nearest across (its joined cell's furthest atom, of Cd, moved 0.32 Å)"], "bonding": "shortest distance across 2.58 Å (Fe–Te, the film's atom first); contacts within 1.17 times their covalent radii and 0.7 Å of both atoms' shortest: Fe–Te 13.3 per nm² at 2.58–3.11 Å, Fe–Cd 19.9 per nm² at 2.66–3.11 Å", "magnetism": ["bulk Fe₄N is ferromagnetic, with 2.7 to 3.1 µB on Fe and 10.9 µB for each formula unit, which came lowest from 6 collinear starts in VASP's r²SCAN before it was relaxed, by 132 meV for each magnetic atom; longer and non-collinear orders weren't tried, and the real crystal's may differ", "in our DFT code's spheres, which differ from VASP's, its magnetic atoms nearest the interface have 2.6 to 2.8 µB on Fe, against 2.8 µB on Fe at the bare face; inside the slab they have 2.5 to 3.1 µB on Fe", "with spins started as in the bulk, the joined cell has 166.6 µB, and its parts 169.3"], "moments_of_the_structures_atoms_bohr_magnetons": [0.0, 0.0, 0.0, 0.0, 0.0, 0.0, -0.0, 0.0, -0.0, -0.0, -0.0, -0.0, -0.0, -0.0, -0.0, -0.0, -0.0, -0.0, -0.04, 0.0, 0.0, 0.0, 0.0, 0.0, 0.0, 0.0, 0.0, 0.0, 0.0, 0.0, -0.0, 0.0, 0.0, -0.0, -0.0, 0.0, 0.01, 0.0, -0.04, 0.08, 3.25, 2.56, 0.06, 2.53, 2.53, 3.1, 2.52, 0.1, 2.52, 2.52, 3.12, 2.48, 0.07, 2.52, 2.51, 3.11, 2.47, 0.07, 2.5, 2.51, 3.0, 2.53, 0.07, 2.6, 2.84, 3.25, 2.56, 0.06, 2.53, 2.53, 3.1, 2.52, 0.1, 2.52, 2.52, 3.11, 2.48, 0.07, 2.52, 2.5, 3.11, 2.5, 0.07, 2.6, 2.46, 3.0, 2.55, 0.06, 2.72, 2.71, 3.25, 2.56, 0.06, 2.53, 2.53, 3.1, 2.52, 0.1, 2.52, 2.52, 3.11, 2.49, 0.07, 2.51, 2.5, 3.11, 2.48, 0.07, 2.5, 2.54, 2.94, 2.49, 0.04, 2.85, 2.6], "structure": {"cell_A": [[0.0, 6.527, 0.0], [-9.23, 0.0, 0.0], [0.0, 0.0, 48.0]], "symbols": "Cd Te Cd Te Cd Te Cd Te Cd Te Cd Te Cd Te Cd Te Cd Te Cd Te Cd Te Cd Te Cd Te Cd Te Cd Te Cd Te Cd Te Cd Te Cd Te Cd Te Fe Fe N Fe Fe Fe Fe N Fe Fe Fe Fe N Fe Fe Fe Fe N Fe Fe Fe Fe N Fe Fe Fe Fe N Fe Fe Fe Fe N Fe Fe Fe Fe N Fe Fe Fe Fe N Fe Fe Fe Fe N Fe Fe Fe Fe N Fe Fe Fe Fe N Fe Fe Fe Fe N Fe Fe Fe Fe N Fe Fe Fe Fe N Fe Fe", "substrate_atoms": 40, "positions_from_the_learned_potential_A": [[-2.31, 3.73, 7.36], [-4.62, 5.04, 6.55], [-4.62, 6.46, 8.97], [-2.31, 1.58, 9.1], [-2.31, 3.26, 11.36], [-4.62, 4.9, 11.36], [-4.62, 6.53, 13.67], [-2.31, 1.63, 13.67], [-2.31, 3.26, 15.98], [-4.62, 4.9, 15.98], [-4.62, 0.0, 18.29], [-2.31, 1.63, 18.29], [-2.31, 3.26, 20.59], [-4.62, 4.9, 20.59], [-4.62, 0.0, 22.9], [-2.31, 1.63, 22.9], [-2.35, 3.33, 25.12], [-4.66, 4.94, 25.23], [-4.1, 6.04, 27.74], [-2.41, 2.02, 27.81], [-6.93, 3.73, 7.36], [-0.0, 5.04, 6.55], [-0.0, 6.46, 8.97], [-6.93, 1.58, 9.1], [-6.92, 3.26, 11.36], [0.0, 4.9, 11.36], [-9.23, 6.53, 13.67], [-6.92, 1.63, 13.67], [-6.92, 3.26, 15.98], [-9.23, 4.9, 15.98], [0.0, 0.0, 18.29], [-6.92, 1.63, 18.29], [-6.92, 3.26, 20.59], [0.0, 4.9, 20.59], [0.0, 0.0, 22.9], [-6.92, 1.63, 22.9], [-6.98, 3.31, 25.12], [-0.04, 4.95, 25.24], [-8.69, 6.07, 27.76], [-7.01, 2.03, 27.76], [-2.49, 1.85, 41.45], [-4.03, 6.2, 41.45], [-5.56, 0.76, 41.45], [-3.26, 4.03, 40.1], [-4.8, 1.85, 40.1], [-4.03, 6.2, 38.75], [-2.49, 1.85, 38.75], [-4.03, 2.94, 38.75], [-4.8, 1.85, 37.4], [-3.26, 4.03, 37.4], [-2.49, 1.85, 36.06], [-4.03, 6.2, 36.06], [-5.56, 0.76, 36.06], [-3.26, 4.03, 34.71], [-4.8, 1.85, 34.71], [-4.03, 6.2, 33.36], [-2.49, 1.85, 33.36], [-4.03, 2.94, 33.36], [-4.8, 1.85, 32.01], [-3.26, 4.03, 32.01], [-2.49, 1.85, 30.66], [-4.03, 6.2, 30.66], [-5.56, 0.76, 30.66], [-3.26, 4.03, 29.32], [-4.8, 1.85, 29.32], [-5.56, 4.03, 41.45], [-7.1, 1.85, 41.45], [-8.64, 2.94, 41.45], [-6.33, 6.2, 40.1], [-7.87, 4.03, 40.1], [-7.1, 1.85, 38.75], [-5.56, 4.03, 38.75], [-7.1, 5.12, 38.75], [-7.87, 4.03, 37.4], [-6.33, 6.2, 37.4], [-5.56, 4.03, 36.06], [-7.1, 1.85, 36.06], [-8.64, 2.94, 36.06], [-6.33, 6.2, 34.71], [-7.87, 4.03, 34.71], [-7.1, 1.85, 33.36], [-5.56, 4.03, 33.36], [-7.1, 5.12, 33.36], [-7.87, 4.03, 32.01], [-6.33, 6.2, 32.01], [-5.56, 4.03, 30.66], [-7.1, 1.85, 30.66], [-8.64, 2.94, 30.66], [-6.33, 6.2, 29.32], [-7.87, 4.03, 29.32], [-8.64, 6.2, 41.45], [-0.95, 4.03, 41.45], [-2.49, 5.12, 41.45], [-0.18, 1.85, 40.1], [-1.72, 6.2, 40.1], [-0.95, 4.03, 38.75], [-8.64, 6.2, 38.75], [-0.95, 0.76, 38.75], [-1.72, 6.2, 37.4], [-0.18, 1.85, 37.4], [-8.64, 6.2, 36.06], [-0.95, 4.03, 36.06], [-2.49, 5.12, 36.06], [-0.18, 1.85, 34.71], [-1.72, 6.2, 34.71], [-0.95, 4.03, 33.36], [-8.64, 6.2, 33.36], [-0.95, 0.76, 33.36], [-1.72, 6.2, 32.01], [-0.18, 1.85, 32.01], [-8.64, 6.2, 30.66], [-0.95, 4.03, 30.66], [-2.49, 5.12, 30.66], [-0.18, 1.85, 29.32], [-1.72, 6.2, 29.32]], "relaxed_positions_A": [[-2.31, 3.73, 7.36], [-4.62, 5.04, 6.55], [-4.62, 6.46, 8.97], [-2.31, 1.58, 9.1], [-2.31, 3.26, 11.36], [-4.62, 4.9, 11.36], [-4.62, 6.53, 13.67], [-2.31, 1.63, 13.67], [-2.31, 3.26, 15.98], [-4.62, 4.9, 15.98], [-4.62, 0.0, 18.29], [-2.31, 1.63, 18.29], [-2.31, 3.26, 20.59], [-4.62, 4.9, 20.59], [-4.62, 0.0, 22.9], [-2.31, 1.63, 22.9], [-2.25, 3.43, 25.05], [-4.6, 4.95, 25.26], [-4.99, 4.8, 28.06], [-2.55, 1.87, 27.52], [-6.93, 3.73, 7.36], [-0.0, 5.04, 6.55], [-0.0, 6.46, 8.97], [-6.93, 1.58, 9.1], [-6.92, 3.26, 11.36], [0.0, 4.9, 11.36], [-9.23, 6.53, 13.67], [-6.92, 1.63, 13.67], [-6.92, 3.26, 15.98], [-9.23, 4.9, 15.98], [0.0, 0.0, 18.29], [-6.92, 1.63, 18.29], [-6.92, 3.26, 20.59], [0.0, 4.9, 20.59], [0.0, 0.0, 22.9], [-6.92, 1.63, 22.9], [-6.9, 3.3, 25.15], [0.05, 4.99, 25.29], [-8.96, 5.71, 28.06], [-7.04, 1.74, 27.53], [-2.45, 1.98, 41.42], [-3.99, 6.34, 41.42], [-5.52, 0.9, 41.42], [-3.22, 4.16, 40.07], [-4.76, 1.98, 40.07], [-3.99, 6.34, 38.72], [-2.45, 1.98, 38.72], [-3.99, 3.07, 38.72], [-4.76, 1.98, 37.38], [-3.22, 4.16, 37.38], [-2.45, 1.98, 36.03], [-3.99, 6.34, 36.03], [-5.52, 0.9, 36.03], [-3.22, 4.16, 34.68], [-4.76, 1.98, 34.68], [-3.96, 6.32, 33.34], [-2.44, 1.99, 33.39], [-3.99, 3.07, 33.32], [-4.75, 1.91, 31.99], [-3.17, 4.11, 31.96], [-2.47, 1.86, 30.85], [-4.1, 6.16, 30.65], [-5.57, 0.84, 30.6], [-2.9, 3.66, 29.36], [-4.69, 1.99, 29.3], [-5.52, 4.16, 41.42], [-7.06, 1.98, 41.42], [-8.6, 3.07, 41.42], [-6.29, 6.34, 40.07], [-7.83, 4.16, 40.07], [-7.06, 1.98, 38.72], [-5.52, 4.16, 38.72], [-7.06, 5.25, 38.72], [-7.83, 4.16, 37.38], [-6.29, 6.34, 37.38], [-5.52, 4.16, 36.03], [-7.06, 1.98, 36.03], [-8.6, 3.07, 36.03], [-6.29, 6.34, 34.68], [-7.83, 4.16, 34.68], [-7.07, 2.02, 33.38], [-5.53, 4.15, 33.33], [-7.08, 5.24, 33.33], [-7.81, 4.25, 31.84], [-6.24, 6.33, 32.05], [-5.46, 3.99, 30.68], [-7.16, 1.84, 30.85], [-8.6, 3.05, 30.53], [-6.7, 6.06, 29.65], [-7.35, 3.76, 29.22], [-8.6, 6.34, 41.42], [-0.91, 4.16, 41.42], [-2.45, 5.25, 41.42], [-0.14, 1.98, 40.07], [-1.68, 6.34, 40.07], [-0.91, 4.16, 38.72], [-8.6, 6.34, 38.72], [-0.91, 0.9, 38.72], [-1.68, 6.34, 37.38], [-0.14, 1.98, 37.38], [-8.6, 6.34, 36.03], [-0.91, 4.16, 36.03], [-2.45, 5.25, 36.03], [-0.14, 1.98, 34.68], [-1.68, 6.34, 34.68], [-0.88, 4.21, 33.32], [-8.58, 6.38, 33.35], [-0.91, 0.89, 33.32], [-1.73, 6.28, 31.99], [-0.18, 2.1, 32.02], [-8.81, 6.41, 30.74], [-0.82, 4.24, 30.56], [-2.46, 5.18, 30.53], [-0.37, 1.86, 29.3], [-2.05, 6.6, 29.3]], "largest_force_eV_per_A": 0.047}, "notes_on_the_results": {"warnings": ["The Fermi level has reached r²SCAN's own conduction band, whose carriers hold it back, so the barriers are less sure. The edges are read just behind the relaxed atoms.", "The joined cell has rearranged, moving an atom of Cd in CdTe by 1.8 Å, and another search could end elsewhere.", "The crystals have begun to react or mix, and the values include that. These atoms have lost at least half of their shortest bonds to their own crystal, and are bonded to the other: 1 Cd of CdTe (from Te to Fe) and 1 Te of CdTe (from Cd to Fe)."]}, "run_times": ["structure search with the learned potential PET-MAD and D3 (115 atoms): 177 s on 16 vCPUs (Intel Xeon).", "r²SCAN+rVV10 potentials and edges of a bulk crystal in our DFT code (2 atoms): 4 s on 16 vCPUs (AMD EPYC).", "HSE06 band edges of a bulk crystal in our DFT code (2 atoms): 9 s on 16 vCPUs (AMD EPYC).", "r²SCAN+rVV10 relaxation of a slab in our DFT code, 11 runs (40 to 115 atoms): 25 to 4,459 s each on 16 vCPUs (AMD EPYC, Intel Xeon).", "r²SCAN+rVV10 single point of a slab in our DFT code, 3 runs (115 atoms): 626 to 1,573 s each on 60 vCPUs (AMD EPYC, Intel Xeon).", "r²SCAN+rVV10 single point of a slab in our DFT code, 4 runs (40 to 75 atoms): 58 to 466 s each on 16 vCPUs (AMD EPYC, Intel Xeon)."]}